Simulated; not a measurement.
{"material": "P4/nmm PaAs₂(001) on Fm-3m NiO(100)", "family": "metals on semiconductors and insulators", "design": {"substrate": "NiO", "film": "PaAs2", "fit": 1}, "method": "One abrupt interface between two stoichiometric slabs in vacuum, at 0 K, with the film strained to the substrate. Indices are on the axes of each space group's standard setting. Each crystal was relaxed beforehand in r²SCAN+rVV10 in VASP. The learned potential PET-MAD ranked its faces and endings, and with D3 chose the arrangement, and but for magnetic metals and some other magnets set the film's thinning and inner displacements and each slab's far face, which DFT holds as they are. r²SCAN+rVV10 in our DFT code (PAW, 480 eV, dipole correction) relaxed up to 6 Å on each side of the interface, and the same atoms of each slab alone, for up to three pairs of endings. The values are those of the pair with the highest work of separation less the cost of its two cuts, which is the potential's less what the bare slabs gain in DFT. Band edges are those of the unstrained bulk crystals in HSE06, plus any spin–orbit shift from r²SCAN in VASP, lined up by the atoms' potentials in each slab's middle, and followed to the interface along any field there.", "check_against_measurements": {"summary": "The barriers were compared with published measurements on 249 pairs, whatever face was measured and with a pair's two barriers related by its measured gap, and were 0.45 eV off for electrons and 0.53 for holes (root mean square), with the largest misses on wide gaps. Their differences between two substrates under one metal beat predicting none, though for electrons only narrowly without the gaps of over 5 eV, but those between two metals on one substrate didn't: they were 0.44 eV off against 0.38, though 70% of those measured at 0.2 eV or more had the right sign. The works were compared with those of 62 pairs, mostly from liquid drops on ceramics or glass and then raised by 28% (the median by which the solid metals' calculated surface energies exceed their liquids' measured surface tensions), and were 0.76 J/m² too high on average, most of all on nitrides, SiC and diamond, and their differences were worse than predicting none (1.04 against 0.54 J/m²). The dipole is unchecked. Where two metals' barriers were calculated to differ by 0.65 eV or more, the measured difference was typically a third of that, so a ranking of metals is the calculation's, and may not hold in real contacts. The 25 electron barriers that were calculated at 0.6 eV or less, with 1.5 eV or more for holes, were 0.5 eV too low on average. About a fifth of the library was added after this comparison: most of its magnets, ordered alloys and semimetals, every crystal of over 24 atoms, and those with Pr, Nd or a noble gas. Eleven electron barriers with those metals, seven of them Cr's, were then 0.77 eV off, or 0.43 without Cr on BN, which was 2.2 eV too low. Three more were stopped unfinished.", "properties": {"electron barrier": {"bar": "missed, with an error in a change of substrate of 0.63 eV, against a bar of 0.40 and 1.31 for predicting no change", "least_change_taken_as_resolved": "0.65 eV"}, "hole barrier": {"bar": "missed, with an error in a change of substrate of 0.80 eV, against a bar of 0.40 and 1.71 for predicting no change", "least_change_taken_as_resolved": "0.8 eV"}}, "failed": {"a barrier's change between two metals on one substrate": "an error of 0.44 eV, against a bar of 0.40 and 0.38 for predicting no change", "work of separation": "an error in a change of 1.04 J/m², against a bar of 0.45 and 0.54 for predicting no change"}}, "known_limit": "Against measurements of liquid metals on crystals with a gap, this method's works of separation did worse than predicting no change. They are those of ideal, clean faces, and can be many times the measured ones, above all on diamond, SiC and nitrides. Our DFT code often warns that a k-mesh, which is shifted off Γ, lacks the crystal's symmetry. For 107 bulk crystals with that warning, the HSE06 gaps were within 0.1 eV of VASP's. Its effect on the slabs is untested.", "warnings": ["HSE06 can miss a magnet's gap by over 1 eV. It makes those of iron(III)'s and chromium(III)'s oxides too wide, and those of manganese(II)'s compounds too narrow.", "Nothing tests how far the two crystals would react in time, or whether this interface could be grown. Other faces, endings or oxygen contents can give very different values."], "caution": "Some of these results are doubtful; see the notes after them.", "substrate": {"formula": "NiO", "space_group": "Fm-3m", "lattice_lengths_A": [4.149, 4.149, 4.149], "face": "(100)", "cells_in_the_ending": 1, "outer_planes_before_relaxing": "Ni₂O₂, Ni₂O₂ at 2.1 Å", "on_the_relaxed_bare_face": "each element's outermost atom lies at a depth of 0.0 Å for O and 0.0 Å for Ni", "space_group_note": "The group is that without the spins. The cell was relaxed in a magnetic order of lower symmetry.", "hse06_gap_eV": 4.63, "r2scan_rvv10_gap_without_spin_orbit_coupling_eV": 2.4, "spin_orbit_coupling_included": false, "bare_ionisation_energy_eV": 6.06, "bare_electron_affinity_eV": 1.43}, "film": {"formula": "PaAs2", "space_group": "P4/nmm", "lattice_lengths_A": [3.998, 3.998, 8.139], "face": "(001)", "cells_in_the_ending": 1, "outer_planes_before_relaxing": "As, Pa at 0.7 Å, As₂ at 2.9 Å", "on_the_relaxed_bare_face": "each element's outermost atom lies at a depth of 0.0 Å for As and 0.8 Å for Pa", "note": "The lattice lengths are the unstrained crystal's, and the bare levels the strained film's.", "bare_work_function_eV": 4.74}, "fit": "2 cells of PaAs₂(001) on 2 of NiO(100), with [1-10] along [01-1], in 34.4 Å² and 96 atoms; the film is strained by +3.9% and +3.7% in the plane and −2.5% along its normal", "values": {"electron_barrier_eV": 2.25, "hole_barrier_eV": 2.38, "work_of_separation_J_per_m2": 1.39, "shortest_distance_across_A": 2.43, "interface_dipole_eV": 1.05}, "standard_errors": {}, "definitions": {"electron_barrier_eV": "The substrate's conduction edge less the Fermi level.", "hole_barrier_eV": "The Fermi level less the substrate's valence edge.", "work_of_separation_J_per_m2": "The energy to part the interface into two relaxed slabs, with the film still strained.", "shortest_distance_across_A": "The shortest distance between an atom of the substrate and one of the film.", "interface_dipole_eV": "How far joining raises the film's levels against the substrate's, from where a common vacuum level puts them."}, "search": ["the learned potential PET-MAD, with D3's dispersion, relaxed 32 placings, and has a work of separation of 0.77 J/m² for this one", "NiO ends, before relaxing and in one cell of its face, in Ni₂O₂, Ni₂O₂ at 2.1 Å", "PaAs₂ ends, before relaxing and in one cell of its face, in As, Pa at 0.7 Å, As₂ at 2.9 Å", "the potential has no spin, and was given Mg in place of Ni"], "other_endings": [], "bonding": "shortest distance across 2.43 Å (Pa–O, the film's atom first); contacts within 1.17 times their covalent radii and 0.7 Å of both atoms' shortest: Pa–O 5.8 per nm² at 2.43 Å", "magnetism": ["bulk NiO is antiferromagnetic, with 1.6 µB on Ni, which came lowest from 3 collinear starts in VASP's r²SCAN before it was relaxed, by 170 meV for each magnetic atom; longer and non-collinear orders weren't tried, and the real crystal's may differ", "in our DFT code's spheres, which differ from VASP's, its magnetic atoms nearest the interface have 1.4 µB on Ni, against 1.6 µB on Ni at the bare face; inside the slab they have 1.6 µB on Ni", "NiO's cells are counted as magnetic ones, and its slab's moments needn't cancel", "with spins started as in the bulk, the joined cell has 0.0 µB, and its parts 0.0"], "moments_of_the_structures_atoms_bohr_magnetons": [1.56, 0.06, -1.56, -0.06, 1.58, -0.03, -1.58, 0.03, 1.56, -0.0, -1.57, 0.0, 1.57, -0.0, -1.57, 0.0, 1.57, 0.0, -1.57, 0.0, 1.57, 0.0, -1.57, -0.0, 1.57, -0.01, -1.57, -0.02, 1.52, -0.0, -1.58, 0.0, 1.45, -0.03, -1.45, 0.03, 1.56, 0.06, -1.56, -0.06, 1.58, -0.03, -1.58, 0.03, 1.56, -0.0, -1.57, 0.0, 1.57, -0.0, -1.57, 0.0, 1.57, -0.0, -1.57, -0.0, 1.57, 0.0, -1.57, -0.0, 1.57, 0.02, -1.57, 0.01, 1.58, -0.0, -1.52, 0.0, 1.45, -0.03, -1.45, 0.03, -0.0, 0.0, 0.0, 0.0, -0.0, 0.0, -0.0, -0.02, -0.0, -0.0, 0.01, 0.02, -0.0, -0.0, -0.0, -0.0, 0.0, -0.0, 0.0, 0.02, 0.0, 0.0, -0.01, -0.02], "structure": {"cell_A": [[0.0, 5.862, 0.0], [-5.873, 0.0, 0.0], [0.0, 0.0, 46.08]], "symbols": "Ni O Ni O Ni O Ni O Ni O Ni O Ni O Ni O Ni O Ni O Ni O Ni O Ni O Ni O Ni O Ni O Ni O Ni O Ni O Ni O Ni O Ni O Ni O Ni O Ni O Ni O Ni O Ni O Ni O Ni O Ni O Ni O Ni O Ni O Ni O Ni O As Pa As As Pa As As Pa As As Pa As As Pa As As Pa As As Pa As As Pa As", "substrate_atoms": 72, "positions_from_the_learned_potential_A": [[-2.94, 5.84, 6.58], [-1.47, 1.44, 6.56], [-2.94, 2.91, 6.58], [-1.47, 4.37, 6.56], [-1.47, 1.44, 8.68], [-2.94, 2.91, 8.7], [-1.47, 4.37, 8.68], [-2.94, 5.84, 8.69], [-2.94, 2.91, 10.78], [-1.47, 4.37, 10.8], [-2.94, 5.84, 10.78], [-1.47, 1.44, 10.8], [-1.47, 4.37, 12.89], [-2.94, 5.84, 12.89], [-1.47, 1.44, 12.89], [-2.94, 2.91, 12.89], [-2.94, 5.84, 14.96], [-1.47, 1.45, 14.96], [-2.94, 2.91, 14.96], [-1.47, 4.38, 14.96], [-1.47, 1.45, 17.04], [-2.94, 2.92, 17.04], [-1.47, 4.38, 17.04], [-2.94, 5.85, 17.04], [-2.94, 2.92, 19.15], [-1.47, 4.38, 19.12], [-2.94, 5.85, 19.15], [-1.47, 1.45, 19.14], [-1.47, 4.38, 21.23], [-2.93, 5.85, 21.24], [-1.47, 1.45, 21.25], [-2.93, 2.92, 21.24], [-2.93, 5.85, 23.43], [-1.46, 1.45, 23.61], [-2.93, 2.91, 23.44], [-1.46, 4.38, 23.21], [-0.0, 5.84, 6.58], [-4.41, 1.44, 6.56], [-0.0, 2.91, 6.58], [-4.41, 4.37, 6.56], [-4.41, 1.44, 8.68], [-0.0, 2.91, 8.7], [-4.41, 4.37, 8.68], [-0.0, 5.84, 8.69], [-0.0, 2.91, 10.78], [-4.41, 4.37, 10.8], [-0.0, 5.84, 10.78], [-4.41, 1.44, 10.8], [-4.4, 4.37, 12.89], [-5.87, 5.84, 12.89], [-4.4, 1.44, 12.89], [-5.87, 2.91, 12.89], [-5.87, 5.84, 14.96], [-4.4, 1.45, 14.96], [-5.87, 2.91, 14.96], [-4.4, 4.38, 14.96], [-4.4, 1.45, 17.04], [-5.87, 2.92, 17.04], [-4.4, 4.38, 17.04], [-5.87, 5.85, 17.04], [-5.87, 2.92, 19.15], [-4.4, 4.38, 19.14], [-5.87, 5.85, 19.15], [-4.4, 1.45, 19.12], [-4.4, 4.38, 21.25], [-5.87, 5.85, 21.24], [-4.4, 1.45, 21.23], [-5.87, 2.92, 21.24], [-5.87, 5.85, 23.44], [-4.4, 1.45, 23.21], [-5.87, 2.92, 23.43], [-4.4, 4.38, 23.6], [-4.4, 4.38, 39.52], [-4.4, 1.45, 38.79], [-5.86, 5.83, 36.66], [-2.92, 5.84, 36.66], [-4.38, 4.38, 34.47], [-4.39, 1.45, 33.81], [-4.39, 4.38, 31.57], [-4.39, 1.44, 30.92], [-5.86, 5.83, 28.73], [-2.93, 5.82, 28.72], [-4.39, 4.38, 26.58], [-4.39, 1.44, 25.97], [-1.46, 1.45, 39.52], [-1.46, 4.38, 38.79], [-2.92, 2.9, 36.66], [-5.86, 2.91, 36.66], [-1.45, 1.45, 34.47], [-1.45, 4.38, 33.81], [-1.45, 1.45, 31.57], [-1.45, 4.37, 30.92], [-2.92, 2.9, 28.73], [-5.86, 2.89, 28.72], [-1.46, 1.45, 26.57], [-1.46, 4.37, 25.97]], "relaxed_positions_A": [[-2.94, 5.84, 6.58], [-1.47, 1.44, 6.56], [-2.94, 2.91, 6.58], [-1.47, 4.37, 6.56], [-1.47, 1.44, 8.68], [-2.94, 2.91, 8.7], [-1.47, 4.37, 8.68], [-2.94, 5.84, 8.69], [-2.94, 2.91, 10.78], [-1.47, 4.37, 10.8], [-2.94, 5.84, 10.78], [-1.47, 1.44, 10.8], [-1.47, 4.37, 12.89], [-2.94, 5.84, 12.89], [-1.47, 1.44, 12.89], [-2.94, 2.91, 12.89], [-2.94, 5.84, 14.96], [-1.47, 1.45, 14.96], [-2.94, 2.91, 14.96], [-1.47, 4.38, 14.96], [-1.47, 1.45, 17.04], [-2.94, 2.92, 17.04], [-1.47, 4.38, 17.04], [-2.94, 5.85, 17.04], [-2.94, 2.92, 19.14], [-1.47, 4.38, 19.11], [-2.93, 5.85, 19.14], [-1.47, 1.45, 19.15], [-1.47, 4.4, 21.19], [-2.94, 5.86, 21.23], [-1.47, 1.46, 21.25], [-2.93, 2.93, 21.23], [-2.93, 5.85, 23.4], [-1.46, 1.45, 23.59], [-2.94, 2.92, 23.4], [-1.47, 4.39, 23.14], [-0.0, 5.84, 6.58], [-4.41, 1.44, 6.56], [-0.0, 2.91, 6.58], [-4.41, 4.37, 6.56], [-4.41, 1.44, 8.68], [-0.0, 2.91, 8.7], [-4.41, 4.37, 8.68], [-0.0, 5.84, 8.69], [-0.0, 2.91, 10.78], [-4.41, 4.37, 10.8], [-0.0, 5.84, 10.78], [-4.41, 1.44, 10.8], [-4.4, 4.37, 12.89], [-5.87, 5.84, 12.89], [-4.4, 1.44, 12.89], [-5.87, 2.91, 12.89], [-5.87, 5.84, 14.96], [-4.4, 1.45, 14.96], [-5.87, 2.91, 14.96], [-4.4, 4.38, 14.96], [-4.4, 1.45, 17.04], [-5.87, 2.92, 17.04], [-4.4, 4.38, 17.04], [-5.87, 5.85, 17.04], [-5.87, 2.92, 19.14], [-4.4, 4.38, 19.15], [-5.87, 5.85, 19.14], [-4.4, 1.45, 19.11], [-4.4, 4.39, 21.25], [-5.87, 5.86, 21.23], [-4.4, 1.46, 21.19], [-5.87, 2.93, 21.23], [-5.87, 5.85, 23.4], [-4.4, 1.46, 23.14], [-5.87, 2.92, 23.4], [-4.4, 4.38, 23.59], [-4.4, 4.38, 39.07], [-4.4, 1.45, 38.35], [-5.86, 5.83, 36.21], [-2.93, 5.84, 36.21], [-4.39, 4.38, 34.02], [-4.39, 1.44, 33.37], [-4.39, 4.37, 31.13], [-4.39, 1.44, 30.47], [-5.86, 5.83, 28.3], [-2.93, 5.83, 28.3], [-4.4, 4.38, 26.02], [-4.39, 1.44, 25.64], [-1.46, 1.45, 39.07], [-1.46, 4.38, 38.35], [-2.93, 2.89, 36.21], [-5.86, 2.91, 36.21], [-1.45, 1.44, 34.02], [-1.45, 4.38, 33.37], [-1.46, 1.44, 31.13], [-1.46, 4.37, 30.47], [-2.92, 2.9, 28.3], [-5.86, 2.9, 28.3], [-1.46, 1.45, 26.02], [-1.46, 4.37, 25.64]], "largest_force_eV_per_A": 0.265}, "notes_on_the_results": {"warnings": ["Relaxation hadn't settled in the joined cell (0.27 eV/Å)."]}, "run_times": ["structure search with the learned potential PET-MAD and D3 (96 atoms): 190 s on 16 vCPUs (Intel Xeon).", "r²SCAN+rVV10 potentials and edges of a bulk crystal in our DFT code (4 atoms): 7 s on 16 vCPUs (AMD EPYC).", "HSE06 band edges of a bulk crystal in our DFT code (4 atoms): 9 s on 16 vCPUs (AMD EPYC).", "r²SCAN+rVV10 relaxation of a slab in our DFT code, 4 runs (24 to 96 atoms): 187 to 7,448 s each on 16 vCPUs (Intel Xeon).", "r²SCAN+rVV10 single point of a slab in our DFT code (96 atoms): 1,491 s on 60 vCPUs (AMD EPYC).", "r²SCAN+rVV10 relaxation of a slab in our DFT code (72 atoms): 556 s on 16 vCPUs (Intel Xeon).", "r²SCAN+rVV10 single point of a slab in our DFT code (72 atoms): 300 s on 16 vCPUs (Intel Xeon).", "r²SCAN+rVV10 single point of a slab in our DFT code (24 atoms): 197 s on 16 vCPUs (Intel Xeon)."]}